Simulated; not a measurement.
{"material": "Cmcm TiSi₂(010) on P-4m2 AlGaAs₂(001) [zincblende (100)]", "family": "metals on semiconductors and insulators", "design": {"substrate": "AlGaAs2", "film": "TiSi2 Cmcm", "fit": 1}, "method": "One abrupt interface between two stoichiometric slabs in vacuum, at 0 K, with the film strained to the substrate. Indices are on the axes of each space group's standard setting. Each crystal was relaxed beforehand in r²SCAN+rVV10 in VASP. The learned potential PET-MAD ranked its faces and endings, and with D3 chose the arrangement, and but for magnetic metals and some other magnets set the film's thinning and inner displacements and each slab's far face, which DFT holds as they are. r²SCAN+rVV10 in our DFT code (PAW, 480 eV, dipole correction) relaxed up to 6 Å on each side of the interface, and the same atoms of each slab alone, for up to three pairs of endings. The values are those of the pair with the highest work of separation less the cost of its two cuts, which is the potential's less what the bare slabs gain in DFT. Band edges are those of the unstrained bulk crystals in HSE06, plus any spin–orbit shift from r²SCAN in VASP, lined up by the atoms' potentials in each slab's middle, and followed to the interface along any field there.", "check_against_measurements": {"summary": "The barriers were compared with published measurements on 249 pairs, whatever face was measured and with a pair's two barriers related by its measured gap, and were 0.45 eV off for electrons and 0.53 for holes (root mean square), with the largest misses on wide gaps. Their differences between two substrates under one metal beat predicting none, though for electrons only narrowly without the gaps of over 5 eV, but those between two metals on one substrate didn't: they were 0.44 eV off against 0.38, though 70% of those measured at 0.2 eV or more had the right sign. The works were compared with those of 62 pairs, mostly from liquid drops on ceramics or glass and then raised by 28% (the median by which the solid metals' calculated surface energies exceed their liquids' measured surface tensions), and were 0.76 J/m² too high on average, most of all on nitrides, SiC and diamond, and their differences were worse than predicting none (1.04 against 0.54 J/m²). The dipole is unchecked. Where two metals' barriers were calculated to differ by 0.65 eV or more, the measured difference was typically a third of that, so a ranking of metals is the calculation's, and may not hold in real contacts. The 25 electron barriers that were calculated at 0.6 eV or less, with 1.5 eV or more for holes, were 0.5 eV too low on average. About a fifth of the library was added after this comparison: most of its magnets, ordered alloys and semimetals, every crystal of over 24 atoms, and those with Pr, Nd or a noble gas. Eleven electron barriers with those metals, seven of them Cr's, were then 0.77 eV off, or 0.43 without Cr on BN, which was 2.2 eV too low. Three more were stopped unfinished.", "properties": {"electron barrier": {"bar": "missed, with an error in a change of substrate of 0.63 eV, against a bar of 0.40 and 1.31 for predicting no change", "least_change_taken_as_resolved": "0.65 eV"}, "hole barrier": {"bar": "missed, with an error in a change of substrate of 0.80 eV, against a bar of 0.40 and 1.71 for predicting no change", "least_change_taken_as_resolved": "0.8 eV"}}, "failed": {"a barrier's change between two metals on one substrate": "an error of 0.44 eV, against a bar of 0.40 and 0.38 for predicting no change", "work of separation": "an error in a change of 1.04 J/m², against a bar of 0.45 and 0.54 for predicting no change"}}, "warnings": ["Under this face, AlGaAs₂'s ordered cell has planes with unlike shares of Ga and Al, where a random alloy's are alike. So its bare levels and the values belong to this ordering and ending, and needn't be the alloy's.", "AlGaAs₂ is a small ordered cell, which stands for a crystal whose mixed atoms are usually disordered. Its gap and band edges may differ from a random one's by a few tenths of an eV.", "Nothing tests how far the two crystals would react in time, or whether this interface could be grown. Other faces, endings or oxygen contents can give very different values."], "caution": "Some of these results are doubtful; see the notes after them.", "substrate": {"formula": "AlGaAs2", "space_group": "P-4m2", "lattice_lengths_A": [3.996, 3.996, 5.672], "face": "(001)", "cells_in_the_ending": 2, "outer_planes_before_relaxing": "Ga, As₂ at 1.4 Å, Al₂ at 2.8 Å", "on_the_relaxed_bare_face": "each element's outermost atom lies at a depth of 0.0 Å for Ga, 0.1 Å for As and 1.6 Å for Al", "hse06_gap_eV": 1.75, "r2scan_rvv10_gap_without_spin_orbit_coupling_eV": 1.46, "spin_orbit_coupling_included": true, "bare_ionisation_energy_eV": 5.2, "bare_electron_affinity_eV": 3.45}, "film": {"formula": "TiSi2", "space_group": "Cmcm", "lattice_lengths_A": [3.522, 13.501, 3.563], "face": "(010)", "cells_in_the_ending": 1, "outer_planes_before_relaxing": "Ti, Si at 0.6 Å, Si at 2.2 Å, Ti at 2.8 Å", "on_the_relaxed_bare_face": "each element's outermost atom lies at a depth of 0.0 Å for Ti and 0.2 Å for Si", "note": "The lattice lengths are the unstrained crystal's, and the bare levels the strained film's.", "bare_work_function_eV": 3.69}, "fit": "5 cells of TiSi₂(010) on 4 of AlGaAs₂(001), with [201] along [010], in 63.9 Å² and 124 atoms; the film is strained by +1.5% and +0.3% in the plane and −0.4% along its normal", "values": {"electron_barrier_eV": 0.93, "hole_barrier_eV": 0.82, "work_of_separation_J_per_m2": 1.85, "shortest_distance_across_A": 2.53, "interface_dipole_eV": -0.7}, "standard_errors": {}, "definitions": {"electron_barrier_eV": "The substrate's conduction edge less the Fermi level.", "hole_barrier_eV": "The Fermi level less the substrate's valence edge.", "work_of_separation_J_per_m2": "The energy to part the interface into two relaxed slabs, with the film still strained.", "shortest_distance_across_A": "The shortest distance between an atom of the substrate and one of the film.", "interface_dipole_eV": "How far joining raises the film's levels against the substrate's, from where a common vacuum level puts them."}, "search": ["the learned potential PET-MAD, with D3's dispersion, relaxed 40 placings of 3 pairs of endings, and has a work of separation of 1.96 J/m² for this one", "AlGaAs₂(001) is made neutral by a partly filled outer plane, and ends, before relaxing and in 2 cells of its face, in Ga, As₂ at 1.4 Å, Al₂ at 2.8 Å", "TiSi₂ ends, before relaxing and in one cell of its face, in Ti, Si at 0.6 Å, Si at 2.2 Å, Ti at 2.8 Å", "AlGaAs₂'s indices are on its ordered cell's axes, and its (001) is the (100) face of its parent zincblende"], "other_endings": ["in the same DFT with TiSi₂ ending in Si, Ti at 0.6 Å, Si₂ at 2.6 Å, which ranks 0.57 J/m² behind: electron barrier 0.89 eV, hole barrier 0.86 eV, dipole −0.08 eV and work of separation 1.19 J/m², with a bare work function of 4.26 eV for TiSi₂ and Si–As nearest across (its joined cell's furthest atom, of Ga, moved 1.11 Å; less sure, for a rearranged bare slab)", "in the same DFT with TiSi₂ ending in Si₂, Ti at 2.0 Å, Si at 2.6 Å, which ranks 0.66 J/m² behind: electron barrier 0.91 eV, hole barrier 0.84 eV, dipole +0.93 eV and work of separation 1.21 J/m², with a bare work function of 5.29 eV for TiSi₂ and Si–Ga nearest across (its joined cell's furthest atom, of Ga, moved 0.76 Å; less sure, for a rearranged bare slab)"], "bonding": "shortest distance across 2.53 Å (Si–Ga, the film's atom first); contacts within 1.17 times their covalent radii and 0.7 Å of both atoms' shortest: Si–Ga 3.1 per nm² at 2.53 Å, Ti–As 11.0 per nm² at 2.63–3.26 Å, Ti–Ga 6.3 per nm² at 2.66–2.74 Å", "structure": {"cell_A": [[0.0, 7.992, 0.0], [-7.992, 0.0, 0.0], [0.0, 0.0, 48.0]], "symbols": "Ga As As Al Al As As Ga Ga As As Al Al As As Ga Ga As As Al Al As As Ga Ga As As Al Al As As Ga Ga As As Al Al As As Ga Ga As As Al Al As As Ga Ga As As Al Al As As Ga Ga As As Al Al As As Ga Si Si Ti Si Si Ti Si Si Ti Si Si Ti Si Si Ti Si Si Ti Si Si Ti Si Si Ti Si Si Ti Si Si Ti Si Si Ti Si Si Ti Si Si Ti Si Si Ti Si Si Ti Si Si Ti Si Si Ti Si Si Ti Si Si Ti Si Si Ti", "substrate_atoms": 64, "positions_from_the_learned_potential_A": [[-0.0, 7.99, 7.2], [-7.99, 5.71, 7.26], [-0.0, 2.28, 7.25], [-2.0, 5.99, 8.75], [-2.0, 1.99, 8.75], [-5.99, 3.99, 10.19], [-2.0, 3.99, 10.19], [0.0, 0.0, 11.6], [0.0, 4.0, 11.6], [0.0, 5.99, 13.02], [0.0, 2.0, 13.02], [-2.0, 5.99, 14.44], [-2.0, 2.0, 14.44], [-5.99, 4.0, 15.85], [-2.0, 4.0, 15.85], [0.0, 0.0, 17.27], [0.0, 4.0, 17.27], [0.0, 5.99, 18.69], [0.0, 2.0, 18.69], [-2.0, 5.99, 20.11], [-2.0, 2.0, 20.11], [-5.99, 4.0, 21.52], [-2.0, 4.0, 21.52], [-0.01, 7.96, 22.96], [-0.0, 3.94, 22.92], [-7.97, 5.9, 24.35], [-0.02, 1.98, 24.37], [-2.0, 6.0, 25.7], [-2.0, 2.0, 25.87], [-5.82, 3.99, 27.22], [-2.49, 4.13, 27.18], [-0.21, 3.2, 27.66], [-4.0, 4.0, 7.2], [-4.0, 1.71, 7.26], [-4.0, 6.28, 7.25], [-6.0, 2.0, 8.75], [-5.99, 5.99, 8.75], [-1.99, 7.99, 10.19], [-6.0, 7.99, 10.19], [-4.0, 4.0, 11.6], [-4.0, 0.0, 11.6], [-4.0, 2.0, 13.02], [-4.0, 5.99, 13.02], [-5.99, 2.0, 14.44], [-5.99, 5.99, 14.44], [-2.0, 0.0, 15.85], [-5.99, 0.0, 15.85], [-4.0, 4.0, 17.27], [-4.0, 0.0, 17.27], [-4.0, 2.0, 18.69], [-4.0, 5.99, 18.69], [-5.99, 2.0, 20.11], [-5.99, 5.99, 20.11], [-2.0, 0.0, 21.52], [-5.99, 0.0, 21.52], [-3.99, 4.03, 22.96], [-4.0, 0.06, 22.92], [-3.98, 2.02, 24.37], [-4.02, 6.09, 24.34], [-5.99, 2.0, 25.76], [-5.99, 5.99, 25.78], [-1.52, 7.87, 27.18], [-6.16, 7.99, 27.21], [-3.8, 0.81, 27.65], [-6.8, 0.41, 40.8], [-4.41, 1.21, 40.78], [-6.0, 2.0, 38.77], [-5.21, 7.6, 38.3], [-5.2, 3.6, 36.68], [-4.41, 1.2, 36.07], [-6.0, 2.01, 34.14], [-5.2, 7.61, 34.1], [-6.82, 0.4, 32.16], [-4.4, 1.23, 31.6], [-6.0, 2.0, 30.01], [-3.65, 2.91, 29.31], [-3.61, 6.8, 40.8], [-1.21, 7.6, 40.78], [-2.81, 0.41, 38.77], [-2.01, 6.0, 38.3], [-2.01, 2.0, 36.68], [-1.21, 7.6, 36.07], [-2.8, 0.41, 34.12], [-2.01, 6.0, 34.09], [-3.58, 6.81, 32.14], [-1.2, 7.58, 31.46], [-2.84, 0.45, 29.98], [-0.36, 1.1, 29.32], [-0.41, 5.2, 40.8], [-6.01, 6.01, 40.78], [-7.6, 6.8, 38.77], [-6.8, 4.4, 38.3], [-6.8, 0.4, 36.68], [-6.0, 6.0, 36.07], [-7.6, 6.79, 34.12], [-6.8, 4.4, 34.1], [-0.43, 5.19, 32.14], [-6.0, 6.0, 31.57], [-7.61, 6.7, 29.89], [-5.27, 7.64, 29.6], [-5.2, 3.6, 40.8], [-2.81, 4.41, 40.78], [-4.4, 5.2, 38.77], [-3.61, 2.8, 38.3], [-3.61, 6.8, 36.68], [-2.81, 4.4, 36.07], [-4.4, 5.21, 34.12], [-3.6, 2.81, 34.1], [-5.19, 3.61, 32.16], [-2.82, 4.42, 31.46], [-4.4, 5.3, 29.89], [-2.01, 5.99, 29.23], [-2.01, 2.01, 40.8], [-7.61, 2.81, 40.78], [-1.21, 3.6, 38.77], [-0.41, 1.21, 38.3], [-0.41, 5.2, 36.68], [-7.6, 2.8, 36.07], [-1.21, 3.6, 34.12], [-0.41, 1.2, 34.1], [-2.01, 2.0, 32.14], [-7.6, 2.78, 31.59], [-1.18, 3.56, 29.98], [-6.74, 4.36, 29.6]], "relaxed_positions_A": [[-0.0, 7.99, 7.2], [-7.99, 5.71, 7.26], [-0.0, 2.28, 7.25], [-2.0, 5.99, 8.75], [-2.0, 1.99, 8.75], [-5.99, 3.99, 10.19], [-2.0, 3.99, 10.19], [0.0, 0.0, 11.6], [0.0, 4.0, 11.6], [0.0, 5.99, 13.02], [0.0, 2.0, 13.02], [-2.0, 5.99, 14.44], [-2.0, 2.0, 14.44], [-5.99, 4.0, 15.85], [-2.0, 4.0, 15.85], [0.0, 0.0, 17.27], [0.0, 4.0, 17.27], [0.0, 5.99, 18.69], [0.0, 2.0, 18.69], [-2.0, 5.99, 20.11], [-2.0, 2.0, 20.11], [-5.99, 4.0, 21.52], [-2.0, 4.0, 21.52], [-0.01, 7.96, 22.96], [0.0, 3.94, 22.92], [-7.97, 5.91, 24.35], [-0.02, 1.98, 24.37], [-2.0, 6.0, 25.71], [-2.0, 2.0, 25.87], [-5.8, 3.98, 27.22], [-2.55, 4.1, 27.17], [-0.23, 3.3, 27.69], [-4.0, 4.0, 7.2], [-4.0, 1.71, 7.26], [-4.0, 6.28, 7.25], [-6.0, 2.0, 8.75], [-5.99, 5.99, 8.75], [-1.99, 7.99, 10.19], [-6.0, 7.99, 10.19], [-4.0, 4.0, 11.6], [-4.0, 0.0, 11.6], [-4.0, 2.0, 13.02], [-4.0, 5.99, 13.02], [-5.99, 2.0, 14.44], [-5.99, 5.99, 14.44], [-2.0, 0.0, 15.85], [-5.99, 0.0, 15.85], [-4.0, 4.0, 17.27], [-4.0, 0.0, 17.27], [-4.0, 2.0, 18.69], [-4.0, 5.99, 18.69], [-5.99, 2.0, 20.11], [-5.99, 5.99, 20.11], [-2.0, 0.0, 21.52], [-5.99, 0.0, 21.52], [-3.99, 4.03, 22.96], [-4.0, 0.05, 22.92], [-3.98, 2.02, 24.37], [-4.02, 6.08, 24.35], [-6.0, 2.0, 25.77], [-5.99, 5.99, 25.81], [-1.45, 7.89, 27.17], [-6.19, 8.01, 27.22], [-3.78, 0.7, 27.69], [-6.8, 0.41, 40.86], [-4.41, 1.21, 40.85], [-6.0, 2.0, 38.84], [-5.2, 7.6, 38.37], [-5.2, 3.6, 36.75], [-4.4, 1.2, 36.14], [-6.0, 2.0, 34.17], [-5.2, 7.6, 34.17], [-6.82, 0.39, 32.19], [-4.38, 1.21, 31.61], [-6.0, 2.0, 30.07], [-3.62, 2.86, 29.37], [-3.6, 6.8, 40.86], [-1.21, 7.6, 40.85], [-2.8, 0.4, 38.84], [-2.01, 6.0, 38.37], [-2.0, 2.0, 36.75], [-1.21, 7.6, 36.14], [-2.8, 0.41, 34.18], [-2.0, 6.0, 34.15], [-3.59, 6.79, 32.19], [-1.21, 7.58, 31.52], [-2.82, 0.44, 30.01], [-0.39, 1.15, 29.38], [-0.41, 5.2, 40.86], [-6.0, 6.0, 40.85], [-7.6, 6.8, 38.84], [-6.8, 4.4, 38.37], [-6.8, 0.4, 36.75], [-6.0, 6.0, 36.14], [-7.6, 6.8, 34.18], [-6.8, 4.4, 34.17], [-0.42, 5.21, 32.19], [-6.0, 6.0, 31.61], [-7.62, 6.71, 29.96], [-5.24, 7.62, 29.64], [-5.2, 3.6, 40.86], [-2.81, 4.41, 40.85], [-4.4, 5.2, 38.84], [-3.6, 2.8, 38.37], [-3.6, 6.8, 36.75], [-2.8, 4.4, 36.14], [-4.4, 5.2, 34.18], [-3.61, 2.81, 34.16], [-5.18, 3.62, 32.19], [-2.8, 4.41, 31.52], [-4.38, 5.28, 29.96], [-2.0, 6.0, 29.24], [-2.0, 2.0, 40.86], [-7.6, 2.81, 40.85], [-1.21, 3.6, 38.84], [-0.41, 1.2, 38.37], [-0.41, 5.2, 36.75], [-7.6, 2.8, 36.14], [-1.21, 3.6, 34.18], [-0.4, 1.19, 34.16], [-2.0, 2.0, 32.2], [-7.62, 2.79, 31.61], [-1.19, 3.56, 30.01], [-6.77, 4.38, 29.64]], "largest_force_eV_per_A": 0.018}, "notes_on_the_results": {"known_limit": "Against measurements of liquid metals on crystals with a gap, this method's works of separation did worse than predicting no change. They are those of ideal, clean faces, and can be many times the measured ones, above all on diamond, SiC and nitrides. ", "warnings": ["AlGaAs₂'s bare levels, and so the dipole, are those of its partly filled plane, and may be far from a real surface's. So may the line-up, where the crystals hardly bond.", "Alone, the slab of AlGaAs₂ has rearranged, moving an atom of Ga by 1.2 Å. Its bare levels are that slab's, and the work is measured against it."]}, "run_times": ["structure search with the learned potential PET-MAD and D3 (124 atoms): 212 s on 16 vCPUs (Intel Xeon).", "r²SCAN+rVV10 potentials and edges of a bulk crystal in our DFT code (4 atoms): 7 s on 16 vCPUs (Intel Xeon).", "HSE06 band edges of a bulk crystal in our DFT code (4 atoms): 9 s on 16 vCPUs (AMD EPYC).", "r²SCAN+rVV10 relaxation of a slab in our DFT code, 7 runs (60 to 124 atoms): 29 to 433 s each on 16 vCPUs (AMD EPYC, Intel Xeon).", "r²SCAN+rVV10 single point of a slab in our DFT code, 7 runs (60 to 124 atoms): 19 to 355 s each on 16 vCPUs (AMD EPYC, Intel Xeon)."]}